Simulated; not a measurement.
{"property": "how strain changes a point defect's energies", "host": "silicon", "formula": "Si", "defect": "Y on a site of Si", "symbol": "Y_Si", "method": "Plane-wave PAW DFT, in a supercell of 256 sites with one k-point away from Γ, Gaussian smearing of 0.01 eV and no symmetry, at 0 K and without vibrations, dispersion or spin–orbit coupling. Each charge starts from its own lowest site, structure and spin, which a search of many sites, rebonded shapes and random moves had found in r²SCAN and HSE06, without strain. Other low shapes or spins were tried again here, and any that came lower was taken. HSE06 relaxed the atoms to 0.005 eV/Å without strain, and to 0.01 at each strain of the series. DD-r²SCAN, r²SCAN and HSEsol each moved the atoms again, without strain. Each method has its own lattice and elastic constants, and its cutoff's middle is 390 eV in HSE06, 450 eV in DD-r²SCAN, 450 eV in r²SCAN and 570 eV in HSEsol. DD-r²SCAN is a dielectric-dependent global hybrid on r²SCAN, whose 8.5% of exact exchange is the inverse of r²SCAN's optical permittivity. G₀W₀ gives only the slope of the host's gap, on r²SCAN's orbitals and lattice and among 6×6×6 k-points, and warned that its gap or screening isn't converged. Each relaxed cell was searched for lower electronic states, with an open shell's net spin held. A strained one starts from the unstrained structure and magnetic order, so another form may come lower under strain. Dipoles come from the stress less the perfect supercell's, averaged over the defect's own symmetry. Charged formation energies have Kumagai and Oba's correction, with r²SCAN's static permittivity and its slope in the strain. Their dipoles take the band edge's own slope, in place of the program's estimated offset.", "known_error": "Against measurements, and as a share of their mean size, HSE06 missed the volumes of 12 dopants in Si, Ge, GaAs and diamond by 20% on average, the pressure shifts of 16 levels in Si, Ge, GaAs and InP by 19%, and the traceless dipoles of 6 defects in Si and diamond by 26%, with every clear sign right. Most of those levels' shifts are largely the band's own. No other host was checked, and so no oxide or nitride.", "definitions": "Strain and stress are positive in tension. The conventional cell's a lies along x and its b in the plane of x and y, and tensors are listed as xx, yy, zz, yz, xz and xy. The elastic dipole is minus the formation energy's slope in the strain, with the atoms' chemical potentials fixed. The relaxation volume is that energy's slope in the pressure, where 1 Å³ is 6.24 meV/GPa. It's the crystal's change of volume at a fixed number of sites. An atom's listed neighbours are only its nearest, and may leave out bonds that are over about a tenth longer. A charged defect's values depend on where its electrons go, and have the Fermi level tied to the valence band's top unless they name the conduction band. Where a strain splits either edge, dipoles and slopes take its mean, while the series takes the highest valence state and the lowest conduction one. Under biaxial strain the crystal is a film on the named plane with a free face, and under uniaxial stress a bar along the named direction with free sides, both by linear elasticity. Slopes are for the printed orientation under each equivalent plane or direction. The series takes at each sign the one that lowers the energy most, as if the defect could turn. Each charge is oriented and turned by itself, so the difference of two charges' printed slopes needn't be a level's.", "notes": ["DD-r²SCAN has no value for the charge +1, since its spin was shared out differently.", "At some strains the program doubted the state or energy of the charge +1 (replaced_spins, started_without_orbitals)."], "host_crystal": {"space_group": "Fd-3m", "a_b_c_Å": {"HSE06": [5.439, 5.439, 5.439], "DD-r²SCAN": [5.438, 5.438, 5.438], "r²SCAN": [5.444, 5.444, 5.444], "HSEsol": [5.415, 5.415, 5.415]}, "volume_per_atom_Å3": {"HSE06": 20.11, "DD-r²SCAN": 20.1, "r²SCAN": 20.17, "HSEsol": 19.85}, "bulk_modulus_GPa": {"HSE06": 98, "DD-r²SCAN": 99, "r²SCAN": 97, "HSEsol": 101}, "elastic_constants_in_HSE06_GPa": {"C11": 169, "C12": 63, "C44": 81}, "band_gap_eV": {"HSE06": 1.14, "DD-r²SCAN": 1.13, "r²SCAN": 0.77, "HSEsol": 1.04}, "gap_under_pressure_meV_per_GPa": {"HSE06": -17.8, "DD-r²SCAN": -17.0, "r²SCAN": -17.7, "HSEsol": -17.0, "G₀W₀": -15.4}, "dipole_to_add_per_unit_charge_for_the_conduction_band_in_HSE06_eV": [-1.7, -1.7, -1.7, 0.0, 0.0, 0.0]}, "states": [{"charge": 1, "net_spin_μB": 0, "structure_in_HSE06": {"point_group_within_0.04_Å": "mm2", "in_words": "One Y has 2 Si at 2.69 Å and 2 Si at 2.86 Å, and lies 0.91 Å from a site of Si, which in the perfect crystal has 4 neighbours at a mean 2.35 Å. The host's other largest moves are Si by 0.73 Å and Si by 0.73 Å.", "nearest_atoms_Å": ["Y 0.00 0.00 0.00", "Si 0.75 1.83 1.83", "Si 0.75 -1.83 -1.83", "Si -2.17 -1.31 1.31", "Si -2.17 1.31 -1.31"]}, "Bader_charges_and_volumes_in_HSE06": "Y +1.58 e and 17.6 Å³", "elastic_dipole_eV": {"HSE06": [2.6, 8.5, 8.5, 2.4, 0.0, 0.0], "r²SCAN": [3.1, 8.8, 8.8, 2.6, 0.0, 0.0], "HSEsol": [1.9, 7.8, 7.8, 2.4, 0.0, 0.0]}, "relaxation_volume_Å3": {"HSE06": 10.7, "r²SCAN": 11.4, "HSEsol": 9.2}, "relaxation_volume_with_the_Fermi_level_at_the_conduction_band_Å3": {"HSE06": 7.8, "r²SCAN": 8.6, "HSEsol": 6.5}, "slopes_of_the_formation_energy": {"meV_per_%_of_biaxial_strain": {"(0 0 1), (0 1 0)": {"HSE06": -48, "r²SCAN": -55, "HSEsol": -37}, "(1 0 0)": {"HSE06": -150, "r²SCAN": -153, "HSEsol": -141}}, "meV_per_%_of_strain_under_uniaxial_stress": {"[1 1 0], [1 -1 0], [1 0 -1], [1 0 1]": {"HSE06": -23, "r²SCAN": -26, "HSEsol": -17}, "[0 1 1]": {"HSE06": -96, "r²SCAN": -100, "HSEsol": -91}, "[0 1 -1]": {"HSE06": -44, "r²SCAN": -43, "HSEsol": -40}}}}, {"charge": 0, "net_spin_μB": 1, "structure_in_HSE06": {"point_group_within_0.04_Å": "m", "in_words": "One Y has 4 Si at 2.70 to 2.81 Å and 2 Si at 3.28 Å, and lies 0.79 Å from a site of Si, which in the perfect crystal has 4 neighbours at a mean 2.35 Å. One Si lies between the sites, with 3 Si at 2.33 to 2.35 Å and 1 Y at 2.80 Å. A site of Si, which in the perfect crystal has 4 neighbours at a mean 2.35 Å, is empty, with 1 Y at 1.67 Å and 3 Si at 2.45 to 2.49 Å from its middle. The largest moments, in μB, are 0.31 on Si.", "nearest_atoms_Å": ["Y -0.66 0.95 0.95", "Si 0.63 -0.81 -0.81", "Si -1.43 -1.57 -1.57", "Si 1.43 1.27 -1.56", "Si 1.43 -1.56 1.27", "Si 0.08 2.78 2.78", "Si -2.68 -0.14 2.56", "Si -2.68 2.56 -0.14"]}, "elastic_dipole_eV": {"HSE06": [5.0, 8.0, 8.0, 1.9, 0.7, 0.7], "DD-r²SCAN": [5.3, 8.5, 8.5, 2.2, 0.6, 0.6], "r²SCAN": [4.5, 8.1, 8.1, 2.4, 0.5, 0.5], "HSEsol": [3.1, 6.9, 6.9, 2.2, 0.4, 0.4]}, "relaxation_volume_Å3": {"HSE06": 11.4, "DD-r²SCAN": 12.0, "r²SCAN": 11.4, "HSEsol": 8.9}, "slopes_of_the_formation_energy": {"meV_per_%_of_biaxial_strain": {"(0 0 1), (0 1 0)": {"HSE06": -70, "DD-r²SCAN": -75, "r²SCAN": -66, "HSEsol": -46}, "(1 0 0)": {"HSE06": -122, "DD-r²SCAN": -131, "r²SCAN": -128, "HSEsol": -114}}, "meV_per_%_of_strain_under_uniaxial_stress": {"[1 1 0], [1 0 1]": {"HSE06": -40, "DD-r²SCAN": -42, "r²SCAN": -37, "HSEsol": -26}, "[1 -1 0], [1 0 -1]": {"HSE06": -25, "DD-r²SCAN": -29, "r²SCAN": -25, "HSEsol": -17}, "[0 1 1]": {"HSE06": -78, "DD-r²SCAN": -85, "r²SCAN": -85, "HSEsol": -77}, "[0 1 -1]": {"HSE06": -37, "DD-r²SCAN": -37, "r²SCAN": -35, "HSEsol": -29}}}}, {"charge": -1, "net_spin_μB": 0, "structure_in_HSE06": {"point_group_within_0.04_Å": "3m", "in_words": "One Y has 4 Si at 2.79 to 2.89 Å and 3 Si at 3.25 to 3.26 Å, and lies 0.84 Å from a site of Si, which in the perfect crystal has 4 neighbours at a mean 2.35 Å. One Si lies between the sites, with 3 Si at 2.37 Å and 1 Y at 2.89 Å. A site of Si, which in the perfect crystal has 4 neighbours at a mean 2.35 Å, is empty, with 1 Y at 1.51 Å and 3 Si at 2.43 to 2.44 Å from its middle.", "nearest_atoms_Å": ["Y -0.84 0.85 0.84", "Si 0.82 -0.82 -0.82", "Si 1.43 1.39 -1.43", "Si 1.42 -1.43 1.40", "Si -1.40 -1.43 -1.42", "Si -2.71 -0.04 2.71", "Si -2.72 2.72 -0.04", "Si 0.04 2.72 2.72"]}, "Bader_charges_and_volumes_in_HSE06": "Y +1.72 e and 17.2 Å³; Si -0.22 e and 18.9 Å³", "elastic_dipole_eV": {"HSE06": [5.8, 5.8, 5.8, -0.8, 0.8, 0.8], "DD-r²SCAN": [6.0, 6.0, 6.0, -0.7, 0.7, 0.7], "r²SCAN": [5.6, 5.6, 5.6, -0.6, 0.6, 0.6], "HSEsol": [5.1, 5.1, 5.1, -0.6, 0.6, 0.6]}, "relaxation_volume_Å3": {"HSE06": 9.5, "DD-r²SCAN": 9.7, "r²SCAN": 9.4, "HSEsol": 8.1}, "relaxation_volume_with_the_Fermi_level_at_the_conduction_band_Å3": {"HSE06": 12.3, "DD-r²SCAN": 12.5, "r²SCAN": 12.2, "HSEsol": 10.8}, "slopes_of_the_formation_energy": {"meV_per_%_of_biaxial_strain": {"(0 0 1), (0 1 0), (1 0 0)": {"HSE06": -73, "DD-r²SCAN": -76, "r²SCAN": -72, "HSEsol": -63}}, "meV_per_%_of_strain_under_uniaxial_stress": {"[1 1 0], [1 0 1], [0 1 -1]": {"HSE06": -43, "DD-r²SCAN": -43, "r²SCAN": -40, "HSEsol": -36}, "[1 -1 0], [1 0 -1], [0 1 1]": {"HSE06": -25, "DD-r²SCAN": -28, "r²SCAN": -27, "HSEsol": -22}}}}], "levels": [{"transition": "(+1/0)", "above_the_valence_band_eV": {"HSE06": 0.26, "r²SCAN": 0.14, "HSEsol": 0.26}, "growth_of_its_distance_from_the_valence_band_meV_per_GPa": {"HSE06": 4, "r²SCAN": 0, "HSEsol": -2}, "growth_of_its_distance_from_the_conduction_band_meV_per_GPa": {"HSE06": -22, "r²SCAN": -17, "HSEsol": -15}}, {"transition": "(0/-1)", "above_the_valence_band_eV": {"HSE06": 0.49, "DD-r²SCAN": 0.53, "r²SCAN": 0.34, "HSEsol": 0.45}, "growth_of_its_distance_from_the_valence_band_meV_per_GPa": {"HSE06": -12, "DD-r²SCAN": -14, "r²SCAN": -13, "HSEsol": -5}, "growth_of_its_distance_from_the_conduction_band_meV_per_GPa": {"HSE06": -6, "DD-r²SCAN": -3, "r²SCAN": -5, "HSEsol": -12}}], "agreement_of_the_methods": "Each of the defect's volumes and slopes has 3 to 4 methods. Of the 23 that aren't close to zero, they differ on the sign of 1 (the shift of (+1/0) from the valence band), and their range is a median 22% of the largest size. They differ on the order of the charges' volumes.", "series_in_HSE06": {"hydrostatic_pressure": {"volume_change_%": [-1.5, 0.0, 1.5], "pressure_GPa": [1.52, 0.0, -1.42], "band_gap_eV": [1.109, 1.136, 1.162], "charge_+1": {"change_in_formation_energy_meV": [94, 0, -108], "the_same_at_the_conduction_band_meV": [67, 0, -82], "mean_distance_from_Y_to_its_4_nearest_Si_Å": [2.766, 2.774, 2.789]}, "charge_0": {"change_in_formation_energy_meV": [97, 0, -112], "mean_distance_from_Y_to_its_4_nearest_Si_Å": [2.772, 2.779, 2.784]}, "charge_-1": {"change_in_formation_energy_meV": [84, 0, -90], "mean_distance_from_Y_to_its_4_nearest_Si_Å": [2.803, 2.815, 2.826]}, "(+1/0)_above_the_valence_band_eV": [0.258, 0.256, 0.252], "(0/-1)_above_the_valence_band_eV": [0.477, 0.49, 0.512]}, "biaxial_strain_on_(0 0 1)_unless_another_is_named": {"strain_%": [-2.0, -1.0, 0.0, 1.0, 2.0], "stress_GPa": [-3.92, -1.9, 0.0, 1.8, 3.49], "volume_change_per_unit_strain": 1.26, "band_gap_eV": [0.89, 1.015, 1.136, 0.965, 0.799], "rise_of_the_valence_top_beyond_its_mean_slope_meV": [97, 46, 0, 86, 169], "what_spin–orbit_coupling_would_add_to_that_rise_meV": [0, 0, 0, -14, -16], "charge_+1": {"plane": ["(0 0 1)", "(0 0 1)", null, "(1 0 0)", "(1 0 0)"], "change_in_formation_energy_meV": [135, 80, 0, -83, -187], "the_same_at_the_conduction_band_meV": [-111, -41, 0, -254, -524], "mean_distance_from_Y_to_its_4_nearest_Si_Å": [2.759, 2.766, 2.774, 2.787, 2.796]}, "charge_0": {"plane": ["(0 0 1)", "(0 0 1)", null, "(1 0 0)", "(1 0 0)"], "change_in_formation_energy_meV": [56, 48, 0, -137, -300], "mean_distance_from_Y_to_its_4_nearest_Si_Å": [2.768, 2.774, 2.779, 2.788, 2.795]}, "charge_-1": {"change_in_formation_energy_meV": [-16, 11, 0, -175, -376], "mean_distance_from_Y_to_its_4_nearest_Si_Å": [2.794, 2.805, 2.815, 2.825, 2.834]}, "(+1/0)_above_the_valence_band_eV": [0.177, 0.225, 0.256, 0.202, 0.143], "(0/-1)_above_the_valence_band_eV": [0.419, 0.452, 0.49, 0.452, 0.414]}, "uniaxial_stress_along_[1 1 0]_unless_another_is_named": {"strain_%": [-1.0, 0.0, 1.0], "stress_GPa": [-1.76, 0.0, 1.7], "volume_change_per_unit_strain": 0.59, "band_gap_eV": [1.027, 1.136, 1.048], "rise_of_the_valence_top_beyond_its_mean_slope_meV": [74, 0, 40], "what_spin–orbit_coupling_would_add_to_that_rise_meV": [-13, 0, -5], "charge_+1": {"direction": ["[1 1 0]", null, "[0 1 1]"], "change_in_formation_energy_meV": [90, 0, -69], "the_same_at_the_conduction_band_meV": [-20, 0, -157], "mean_distance_from_Y_to_its_4_nearest_Si_Å": [2.771, 2.774, 2.781]}, "charge_0": {"direction": ["[1 -1 0]", null, "[0 1 1]"], "change_in_formation_energy_meV": [16, 0, -86], "mean_distance_from_Y_to_its_4_nearest_Si_Å": [2.777, 2.779, 2.783]}, "charge_-1": {"direction": ["[1 -1 0]", null, "[1 1 0]"], "change_in_formation_energy_meV": [-60, 0, -93], "mean_distance_from_Y_to_its_4_nearest_Si_Å": [2.811, 2.815, 2.82]}, "(+1/0)_above_the_valence_band_eV": [0.182, 0.256, 0.239], "(0/-1)_above_the_valence_band_eV": [0.414, 0.49, 0.483]}}, "run_times": ["r²SCAN relaxation and search for lower states of the perfect supercell, in the DFT code (256 atoms): 158 s on 16 vCPUs (AMD EPYC).", "r²SCAN relaxation, in the DFT code, 6 runs (256 atoms): 155 to 613 s each on 8 vCPUs (AMD EPYC).", "HSE06 relaxation and search for lower states of the perfect supercell, in the DFT code (256 atoms): 30 s on one H200.", "HSE06 relaxation and search for lower states, in the DFT code, 3 runs (256 atoms): 42 to 175 s each on one H200.", "HSE06 relaxations and searches for lower states under strain of the perfect supercell, in the DFT code, 2 runs (256 atoms): 59 to 105 s each on one H100.", "HSE06 relaxations and searches for lower states under strain of the perfect supercell, in the DFT code, 4 runs (256 atoms): 61 to 110 s each on one H200.", "HSE06 relaxations and searches for lower states under strain, in the DFT code, 3 runs (256 atoms): 256 to 1,078 s each on one H200.", "DD-r²SCAN relaxation and search for lower states of the perfect supercell, in the DFT code (256 atoms): 47 s on one H200.", "DD-r²SCAN relaxation and search for lower states, in the DFT code, 3 runs (256 atoms): 57 to 178 s each on one H200.", "r²SCAN relaxation and search for lower states, in the DFT code, 3 runs (256 atoms): 327 to 446 s each on 16 vCPUs (AMD EPYC).", "HSEsol relaxation and search for lower states of the perfect supercell, in the DFT code (256 atoms): 53 s on one H200.", "HSEsol relaxation and search for lower states, in the DFT code, 3 runs (256 atoms): 65 to 94 s each on one H200."]}